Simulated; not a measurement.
{"title": "Diffusion of I through Ti₅Si₃, as an interstitial", "series": ["I in silicides, between the sites", "Light impurities in Ti₅Si₃, between the sites"], "method": "Plane-wave PAW DFT in VASP 6.6.1, in a neutral periodic cell of the ideal crystal, of fixed size, with no spin–orbit coupling. The supercells have no spin, though PBEsol tested the guest's main structures for a moment. The learned potentials PET-OMat-S 1.0 and PET-MAD-S 1.6 proposed structures and shaped the optimiser's steps, and give none of the values. r²SCAN relaxed them with quicker settings: a coarse 2×2×2 k-mesh, a smearing of 0.2 eV, a cutoff of 400 eV, and softer PAW datasets, some with fewer semicore shells. Those also gave the guest's force constants, by central differences with the host held still. Its final energies are single points at 500 eV, with the recommended or harder datasets, on a 5×5×4 mesh in the coarse mesh's density (Harris's energy), extrapolated from a smearing of 0.1 eV to none. For those each structure was given any symmetry that it had within 0.1 Å, and stretched to those datasets' lattice, which was relaxed at 800 eV. r²SCAN+rVV10, PBEsol and RPBE gave single points at those structures on the coarse mesh, stretched to each one's own lattice (for r²SCAN+rVV10 only to first order, by the pressure), and take r²SCAN's correction for the mesh and its force constants. Each relaxed its own gases and elements.", "search": "Between them the potentials found 22 forms and tried 89 paths. r²SCAN's runs on those that could matter numbered 25 for single points, 2 for relaxations and 3 for searches for saddles. Each new saddle that converged was followed down to its ends. Twenty random cases were searched again, harder and from another seed but with the same potentials. They gave no path that was over 0.02 eV (1%) lower. The guest may push out a host atom that stays near, but the crystal has no other defect. In a real film, grain boundaries are often much faster than the lattice.", "definitions": "A migration barrier is the highest saddle of the lowest path found on which the guest can travel without end in those directions, over its lowest form. Directions are on the conventional cell's three axes. The diffusivity is a lone interstitial's, from harmonic transition-state theory for each hop found, summed over the crystal's network of them. It counts only the guest's own vibrations, and leaves out the host's, tunnelling, recrossing, expansion, melting and changes of phase. The theory fails where a barrier is under a few kT, and an error of 0.1 eV is 0.75 decades at 400 °C. The activation energy and D₀ are those of the tangent to ln D against 1/kT. The permeability is the interstitials' steady flux times a film's thickness, with 1 bar of each named gas on one side and no guest on the other. It assumes a dilute solution, surfaces in equilibrium with the gases, and that no compound of the guest forms, so under a reactive gas it's only a coefficient, to be scaled down to the guest's real activity. A relaxation volume is the defect's swelling of the crystal at a fixed shape: the rise in the cell's pressure times its volume, over the bulk modulus for an even scaling of the perfect crystal. A free crystal's can differ much where the crystal is anisotropic or its atoms shift under pressure, and a small one even in sign. The strain energy is roughly what the even swelling would release, and hasn't been taken off.", "known_errors": "We found no sound measurement for this sort of guest and host, so these values are unchecked. In tests, a still finer mesh moved barriers by up to 0.04 eV (3%) in eight cases, harder datasets at 600 eV by up to 0.01 eV (1%) in six, and a self-consistent density by as much in five. The fine mesh's own correction can be 0.2 eV (about 10%), so the path that the coarse one chose may not be quite the lowest. The cell's size wasn't tested. Relaxation volumes come from the coarse mesh, and were up to 12% off for five interstitials, and probably about 20% for copper's vacancy, though one doubtful test gave 50%. A hop that seemed to lie well under the highest had only one single point, which can miss its top.", "doubts": ["Some of these results are doubtful; see the notes after them."], "host": {"name": "Ti₅Si₃", "structure": "Mn₅Si₃ type", "space_group": "P6_3/mcm (193)", "r²SCAN lattice constants, Å": [7.452, 7.452, 5.116], "r²SCAN bulk modulus, under a uniform stretch with no relaxation, GPa": 154, "supercell": "144 sites, about 13 Å or more from their images", "formation energy, eV per atom": {"r²SCAN": -0.81, "r²SCAN+rVV10": -0.82, "PBEsol": -0.83, "RPBE": -0.75}, "r²SCAN mean Bader charges, e": {"Ti": 1.12, "Si": -1.87}}, "traps": "In r²SCAN, the Si vacancy binds this guest by 3.61 eV. In r²SCAN, the Ti vacancy binds this guest by 1.09 eV. Such traps lower the effective diffusivity, but not the steady permeation by interstitials.", "values": {"migration barrier along [0 0 1], eV": {"static": {"r²SCAN": 2.39, "r²SCAN+rVV10": 2.42, "PBEsol": 2.36, "RPBE": 2.22}, "with zero-point energies": {"r²SCAN": 2.38, "r²SCAN+rVV10": 2.41, "PBEsol": 2.35, "RPBE": 2.22}}, "migration barrier in all three dimensions, eV": {"static": {"r²SCAN": 5.81, "r²SCAN+rVV10": 5.91, "PBEsol": 5.72, "RPBE": 5.35}, "with zero-point energies": {"r²SCAN": 5.8, "r²SCAN+rVV10": 5.89, "PBEsol": 5.71, "RPBE": 5.34}}, "agreement": "r²SCAN, r²SCAN+rVV10, PBEsol and RPBE put the lowest static barrier from 2.22 to 2.42 eV, a spread of 8% of r²SCAN's value.", "diffusivity in the fastest direction": {"direction, in r²SCAN at 400 °C": "along [0 0 1]", "log₁₀ D, with D in m²/s": {"100 °C": {"r²SCAN": -38.8, "r²SCAN+rVV10": -39.2, "PBEsol": -38.4, "RPBE": -36.6}, "400 °C": {"r²SCAN": -24.4, "r²SCAN+rVV10": -24.7, "PBEsol": -24.2, "RPBE": -23.2}, "800 °C": {"r²SCAN": -17.8, "r²SCAN+rVV10": -17.9, "PBEsol": -17.6, "RPBE": -17.0}}, "activation energy at 400 °C, eV": {"r²SCAN": 2.39, "r²SCAN+rVV10": 2.42, "PBEsol": 2.36, "RPBE": 2.22}, "log₁₀ D₀ at 400 °C, with D₀ in m²/s": {"r²SCAN": -6.6, "r²SCAN+rVV10": -6.6, "PBEsol": -6.6, "RPBE": -6.6}}, "diffusivity in the slowest direction": {"direction, in r²SCAN at 400 °C": "within the (0 0 1) plane", "log₁₀ D, with D in m²/s": {"100 °C": {"r²SCAN": -83.8, "r²SCAN+rVV10": -85.1, "PBEsol": -82.6, "RPBE": -77.6}, "400 °C": {"r²SCAN": -48.8, "r²SCAN+rVV10": -49.6, "PBEsol": -48.2, "RPBE": -45.4}, "800 °C": {"r²SCAN": -32.6, "r²SCAN+rVV10": -33.1, "PBEsol": -32.2, "RPBE": -30.5}}, "activation energy at 400 °C, eV": {"r²SCAN": 5.81, "r²SCAN+rVV10": 5.9, "PBEsol": 5.72, "RPBE": 5.35}, "log₁₀ D₀ at 400 °C, with D₀ in m²/s": {"r²SCAN": -5.4, "r²SCAN+rVV10": -5.4, "PBEsol": -5.4, "RPBE": -5.4}}, "log₁₀ of the permeability in the fastest direction, in atoms m⁻¹ s⁻¹": {"under I₂": {"100 °C": {"r²SCAN": -46.3, "r²SCAN+rVV10": -43.1, "PBEsol": -36.9, "RPBE": -47.4}, "400 °C": {"r²SCAN": -18.5, "r²SCAN+rVV10": -16.7, "PBEsol": -13.3, "RPBE": -19.1}, "800 °C": {"r²SCAN": -5.5, "r²SCAN+rVV10": -4.4, "PBEsol": -2.3, "RPBE": -5.9}}, "under HI and H₂": {"100 °C": {"r²SCAN": -48.0, "r²SCAN+rVV10": -44.7, "PBEsol": -38.7, "RPBE": -48.6}, "400 °C": {"r²SCAN": -19.6, "r²SCAN+rVV10": -17.8, "PBEsol": -14.5, "RPBE": -20.0}, "800 °C": {"r²SCAN": -6.4, "r²SCAN+rVV10": -5.3, "PBEsol": -3.2, "RPBE": -6.6}}}}, "the lowest form, in r²SCAN": {"form": "The guest lies 2.26 Å from the nearest site, which is one of Ti.", "guest's nearest atoms' distances, Å": {"Ti": [2.54, 2.54, 2.54, 2.54, 2.54, 2.54], "Si": [3.27, 3.27, 3.27, 3.27, 3.27, 3.27]}, "guest's Bader charge, e": -0.98, "guest's Bader volume, Å³": 23.6, "quanta of the guest's vibrations, meV": [24, 25, 25], "relaxation volume, Å³": 23.9, "strain energy of the fixed cell, eV": 0.12, "atoms around the guest (x y z from it, Å)": "Ti 1.04 1.80 -1.47; Ti -2.08 0.00 -1.47; Ti 1.04 -1.80 -1.47; Ti -1.04 1.80 1.47; Ti 2.08 0.00 1.47; Ti -1.04 -1.80 1.47; Si -1.49 2.58 -1.34; Si 2.98 0.00 -1.34; Si -1.49 -2.58 -1.34; Si 1.49 2.58 1.34; Si -2.98 0.00 1.34; Si 1.49 -2.58 1.34"}, "the highest saddle for travel along [0 0 1], in r²SCAN": {"on a hop in which": "the guest moves 2.56 Å", "form": "The guest lies 1.86 Å from the nearest site, which is one of Ti.", "guest's nearest atoms' distances, Å": {"Ti": [2.42, 2.42, 2.42], "Si": [3.03, 3.03, 3.03]}, "guest's Bader charge, e": -0.96, "guest's Bader volume, Å³": 25.0, "quanta of the guest's vibrations across the path, meV": [30, 30], "relaxation volume, Å³": 28.6, "strain energy of the fixed cell, eV": 0.18, "atoms around the guest (x y z from it, Å)": "Ti -1.21 2.09 0.00; Ti 2.42 0.00 0.00; Ti -1.21 -2.09 0.00; Si 1.51 2.62 0.00; Si -3.03 0.00 0.00; Si 1.51 -2.62 0.00; Ti 0.94 1.62 -2.57; Ti -1.87 0.00 -2.57; Ti 0.94 -1.62 -2.57; Ti 0.94 1.62 2.57; Ti -1.87 0.00 2.57; Ti 0.94 -1.62 2.57"}, "the highest saddle for travel in all three dimensions, in r²SCAN": {"on a hop in which": "an atom of Si moves 3.23 Å", "form": "The guest lies 2.18 Å from the nearest site, which is one of Ti. Site with no atom of its own within 0.7 Å: Si (3.1 Å from the guest). An atom of Si (2.8 Å from the guest) lies off the sites, or shares one.", "guest's nearest atoms' distances, Å": {"Ti": [2.52, 2.53, 2.56, 2.57, 2.58, 2.58], "Si": [2.8, 3.17]}, "guest's Bader charge, e": -0.95, "guest's Bader volume, Å³": 23.5, "quanta of the guest's vibrations, meV": [22, 24, 25], "relaxation volume, Å³": 36.1, "strain energy of the fixed cell, eV": 0.28, "atoms around the guest (x y z from it, Å)": "Ti -1.99 0.06 -1.55; Ti 1.13 -1.76 -1.44; Ti -0.90 -1.85 1.52; Ti -0.78 2.23 1.02; Ti 2.12 0.06 1.46; Ti 1.12 1.84 -1.41; Si -1.24 0.51 2.46; Si -1.41 -2.53 -1.28; Si 1.58 -2.55 1.39; Si 3.06 0.04 -1.28; Si -1.40 2.64 -1.47; Si 1.65 2.69 1.34"}, "path": {"about": "These hops can be repeated without end, with any steps between forms that differ by under 0.35 Å, which are taken to have no barrier and aren't listed. Energies here are r²SCAN's with the quicker settings, which can be 0.1 eV or more off, over form A, which is the lowest. A form with no energy wasn't fully relaxed in DFT, and its shape may be a learned potential's.", "forms": {"A": {"energy, eV": 0.0, "form": "The guest lies 2.26 Å from the nearest site, which is one of Ti.", "guest's nearest atoms' distances, Å": {"Ti": [2.54, 2.54, 2.54, 2.54, 2.54, 2.54], "Si": [3.27, 3.27, 3.27, 3.27, 3.27, 3.27]}}}, "hops": [{"from": "A", "to": "A", "in which": "the guest moves 2.56 Å", "top, eV": 2.31}]}, "notes_on_the_results": {"doubts": ["The fixed cell holds 0.28 eV of strain with the highest saddle of a further direction, and in a larger one its energy would probably be lower by half of that or more.", "At a limiting saddle it's mostly the host's atoms that move, so its prefactor assumes a quantum of 20 meV for them."]}, "run_times": ["a perfect crystal, relaxed in r²SCAN in VASP, 4 runs (2 to 16 atoms): 74 to 978 s each on 32 vCPUs (AMD EPYC, Intel Xeon).", "a perfect crystal, relaxed in PBEsol in VASP, 3 runs (2 to 16 atoms): 35 to 605 s each on 32 vCPUs (AMD EPYC).", "a perfect crystal, relaxed in RPBE in VASP, 3 runs (2 to 16 atoms): 33 to 702 s each on 32 vCPUs (AMD EPYC, Intel Xeon).", "a perfect crystal, relaxed in r²SCAN+rVV10 in VASP, 3 runs (2 to 16 atoms): 77 to 1,237 s each on 32 vCPUs (AMD EPYC).", "a reference gas, relaxed in r²SCAN in VASP, with its vibrations, 3 runs (2 atoms): 191 to 381 s each on 16 vCPUs (AMD EPYC, Intel Xeon).", "a reference gas, relaxed in PBEsol in VASP, with its vibrations, 3 runs (2 atoms): 65 to 195 s each on 16 vCPUs (AMD EPYC).", "a reference gas, relaxed in RPBE in VASP, with its vibrations, 3 runs (2 atoms): 65 to 102 s each on 16 vCPUs (AMD EPYC).", "a reference gas, relaxed in r²SCAN+rVV10 in VASP, with its vibrations, 3 runs (2 atoms): 435 to 550 s each on 16 vCPUs (AMD EPYC, Intel Xeon).", "single points in r²SCAN and r²SCAN+rVV10 in VASP, with Bader charges by critic2, and r²SCAN's levels on the fine mesh, 4 runs (144 to 145 atoms): 5,453 to 13,504 s each on 32 vCPUs (AMD EPYC, Intel Xeon).", "a PBEsol single point in VASP, on the coarse mesh, 4 runs (144 to 145 atoms): 1,617 to 2,103 s each on 16 vCPUs (AMD EPYC).", "a RPBE single point in VASP, on the coarse mesh, 4 runs (144 to 145 atoms): 1,624 to 2,157 s each on 16 vCPUs (AMD EPYC, Intel Xeon).", "a search for forms and paths with the learned potential PET-OMat-S 1.0, which only proposes structures (145 atoms): 1,129 s on 8 vCPUs (Intel Xeon).", "a search for forms and paths with the learned potential PET-MAD-S 1.6, which only proposes structures (145 atoms): 3,235 s on 8 vCPUs (AMD EPYC).", "the choice of the next runs, with any further paths from the learned potential PET-OMat-S 1.0, 5 runs: 2 to 483 s each on 4 vCPUs (AMD EPYC).", "a r²SCAN single point in VASP, to screen a proposed structure, 25 runs (145 atoms): 1,263 to 7,881 s each on 16 vCPUs (AMD EPYC, Intel Xeon).", "a r²SCAN relaxation in VASP, with the guest's force constants, 2 runs (145 atoms): 4,366 to 6,084 s each on 32 vCPUs (AMD EPYC).", "a r²SCAN search for a saddle in VASP, with the guest's force constants and a descent to its ends, 3 runs (145 atoms): 6,101 to 40,433 s each on 32 vCPUs (AMD EPYC, Intel Xeon).", "PBEsol single points in VASP, with and without spin, 2 runs (145 atoms): 3,491 to 3,578 s each on 16 vCPUs (AMD EPYC)."]}